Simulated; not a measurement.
{"material": "Fm-3m HoTe(100) on I4/m Ga₂Te₅(121)", "family": "metals on semiconductors and insulators", "design": {"substrate": "Ga2Te5", "film": "HoTe", "fit": 1}, "method": "One abrupt interface between two stoichiometric slabs in vacuum, at 0 K, with the film strained to the substrate. Indices are on the axes of each space group's standard setting. Each crystal was relaxed beforehand in r²SCAN+rVV10 in VASP. The learned potential PET-MAD ranked its faces and endings, and with D3 chose the arrangement, and but for magnetic metals and some other magnets set the film's thinning and inner displacements and each slab's far face, which DFT holds as they are. r²SCAN+rVV10 in our DFT code (PAW, 480 eV, dipole correction) relaxed up to 6 Å on each side of the interface, and the same atoms of each slab alone, for up to three pairs of endings. The values are those of the pair with the highest work of separation less the cost of its two cuts, which is the potential's less what the bare slabs gain in DFT. Band edges are those of the unstrained bulk crystals in HSE06, plus any spin–orbit shift from r²SCAN in VASP, lined up by the atoms' potentials in each slab's middle, and followed to the interface along any field there.", "check_against_measurements": {"summary": "The barriers were compared with published measurements on 249 pairs, whatever face was measured and with a pair's two barriers related by its measured gap, and were 0.45 eV off for electrons and 0.53 for holes (root mean square), with the largest misses on wide gaps. Their differences between two substrates under one metal beat predicting none, though for electrons only narrowly without the gaps of over 5 eV, but those between two metals on one substrate didn't: they were 0.44 eV off against 0.38, though 70% of those measured at 0.2 eV or more had the right sign. The works were compared with those of 62 pairs, mostly from liquid drops on ceramics or glass and then raised by 28% (the median by which the solid metals' calculated surface energies exceed their liquids' measured surface tensions), and were 0.76 J/m² too high on average, most of all on nitrides, SiC and diamond, and their differences were worse than predicting none (1.04 against 0.54 J/m²). The dipole is unchecked. Where two metals' barriers were calculated to differ by 0.65 eV or more, the measured difference was typically a third of that, so a ranking of metals is the calculation's, and may not hold in real contacts. The 25 electron barriers that were calculated at 0.6 eV or less, with 1.5 eV or more for holes, were 0.5 eV too low on average. About a fifth of the library was added after this comparison: most of its magnets, ordered alloys and semimetals, every crystal of over 24 atoms, and those with Pr, Nd or a noble gas. Eleven electron barriers with those metals, seven of them Cr's, were then 0.77 eV off, or 0.43 without Cr on BN, which was 2.2 eV too low. Three more were stopped unfinished.", "properties": {"electron barrier": {"bar": "missed, with an error in a change of substrate of 0.63 eV, against a bar of 0.40 and 1.31 for predicting no change", "least_change_taken_as_resolved": "0.65 eV"}, "hole barrier": {"bar": "missed, with an error in a change of substrate of 0.80 eV, against a bar of 0.40 and 1.71 for predicting no change", "least_change_taken_as_resolved": "0.8 eV"}}, "failed": {"a barrier's change between two metals on one substrate": "an error of 0.44 eV, against a bar of 0.40 and 0.38 for predicting no change", "work of separation": "an error in a change of 1.04 J/m², against a bar of 0.45 and 0.54 for predicting no change"}}, "known_limit": "Against measurements of liquid metals on crystals with a gap, this method's works of separation did worse than predicting no change. They are those of ideal, clean faces, and can be many times the measured ones, above all on diamond, SiC and nitrides. Where our DFT code holds a lanthanide's 4f shell in the core, it uses pslibrary's PAW files with an added f projector. That projector was set by agreement with VASP, so a repeat in VASP isn't wholly independent.", "warnings": ["The 4f electrons of Ho are held in the core, as for a trivalent atom, by pslibrary's PAW files with an added f projector that was set by agreement with VASP.", "Nothing tests how far the two crystals would react in time, or whether this interface could be grown. Other faces, endings or oxygen contents can give very different values."], "caution": "Some of these results are doubtful; see the notes after them.", "substrate": {"formula": "Ga2Te5", "space_group": "I4/m", "lattice_lengths_A": [8.016, 8.016, 6.861], "face": "(121)", "cells_in_the_ending": 1, "outer_planes_before_relaxing": "Ga, Te at 0.3 Å, Te₃ at 0.8 Å, Te at 1.3 Å", "on_the_relaxed_bare_face": "each element's outermost atom lies at a depth of 0.0 Å for Te and 0.7 Å for Ga", "hse06_gap_eV": 1.5, "r2scan_rvv10_gap_without_spin_orbit_coupling_eV": 1.18, "spin_orbit_coupling_included": true, "bare_ionisation_energy_eV": 5.74, "bare_electron_affinity_eV": 4.24}, "film": {"formula": "HoTe", "space_group": "Fm-3m", "lattice_lengths_A": [6.089, 6.089, 6.089], "face": "(100)", "cells_in_the_ending": 1, "outer_planes_before_relaxing": "HoTe, HoTe at 3.0 Å", "on_the_relaxed_bare_face": "each element's outermost atom lies at a depth of 0.0 Å for Te and 0.8 Å for Ho", "note": "The lattice lengths are the unstrained crystal's, and the bare levels the strained film's.", "bare_work_function_eV": 3.47}, "fit": "8 cells of HoTe(100) on 2 of Ga₂Te₅(121), with [010] along [11-3], in 138.8 Å² and 162 atoms; the film is strained by −2.6% and −3.9% in the plane and +0.5% along its normal", "values": {"electron_barrier_eV": 0.51, "hole_barrier_eV": 0.99, "work_of_separation_J_per_m2": 1.11, "shortest_distance_across_A": 2.82, "interface_dipole_eV": -1.28}, "standard_errors": {}, "definitions": {"electron_barrier_eV": "The substrate's conduction edge less the Fermi level.", "hole_barrier_eV": "The Fermi level less the substrate's valence edge.", "work_of_separation_J_per_m2": "The energy to part the interface into two relaxed slabs, with the film still strained.", "shortest_distance_across_A": "The shortest distance between an atom of the substrate and one of the film.", "interface_dipole_eV": "How far joining raises the film's levels against the substrate's, from where a common vacuum level puts them."}, "search": ["the learned potential PET-MAD, with D3's dispersion, relaxed 32 placings, and has a work of separation of 1.08 J/m² for this one", "Ga₂Te₅ ends, before relaxing and in one cell of its face, in Ga, Te at 0.3 Å, Te₃ at 0.8 Å, Te at 1.3 Å", "HoTe ends, before relaxing and in one cell of its face, in HoTe, HoTe at 3.0 Å", "the potential has no spin, and was given Y in place of Ho"], "other_endings": [], "bonding": "shortest distance across 2.82 Å (Ho–Ga, the film's atom first); contacts within 1.17 times their covalent radii and 0.7 Å of both atoms' shortest: Ho–Ga 3.6 per nm² at 2.82–2.97 Å, Ho–Te 14.4 per nm² at 2.94–3.33 Å", "structure": {"cell_A": [[-5.329, 10.472, 0.0], [-7.922, -10.472, 0.0], [0.0, 0.0, 48.0]], "symbols": "Ga Te Te Te Te Te Ga Ga Te Te Te Te Te Ga Ga Te Te Te Te Te Ga Ga Te Te Te Te Te Ga Ga Te Te Te Te Te Ga Ga Te Te Te Te Te Ga Ga Te Te Te Te Te Ga Ga Te Te Te Te Te Ga Ga Te Te Te Te Te Ga Ga Te Te Te Te Te Ga Ga Te Te Te Te Te Ga Ga Te Te Te Te Te Ga Ga Te Te Te Te Te Ga Ga Te Te Te Te Te Ga Ho Te Ho Te Ho Te Ho Te Ho Te Ho Te Ho Te Ho Te Ho Te Ho Te Ho Te Ho Te Ho Te Ho Te Ho Te Ho Te Ho Te Ho Te Ho Te Ho Te Ho Te Ho Te Ho Te Ho Te Ho Te Ho Te Ho Te Ho Te Ho Te Ho Te Ho Te Ho Te", "substrate_atoms": 98, "positions_from_the_learned_potential_A": [[-8.05, -5.01, 7.92], [-10.44, -4.46, 7.21], [-3.81, 0.03, 7.63], [-0.94, 1.81, 7.96], [-5.25, 3.42, 7.77], [-5.69, 7.82, 8.3], [-9.64, -2.3, 8.45], [-4.53, 0.23, 10.11], [-0.58, 0.56, 10.43], [-8.65, -5.49, 10.86], [-4.85, 6.8, 11.02], [-10.28, -2.06, 11.07], [-3.79, 2.4, 11.45], [-7.68, -7.74, 11.77], [-9.46, -5.27, 13.36], [-4.15, 5.51, 13.66], [-12.2, -0.51, 14.03], [-3.07, 1.2, 14.15], [-8.5, -7.56, 14.28], [-8.62, -3.11, 14.65], [-11.23, -2.8, 14.95], [-13.01, -0.33, 16.54], [-9.0, -0.02, 16.84], [-2.5, 4.42, 17.2], [-7.92, -4.34, 17.33], [-4.13, 7.85, 17.46], [-5.55, 1.82, 17.82], [-1.54, 2.13, 18.13], [-3.31, 4.6, 19.72], [-5.92, 4.91, 20.02], [-7.35, -1.11, 20.38], [-4.85, 0.6, 20.51], [-2.35, 2.32, 20.64], [-10.4, -3.71, 21.0], [-5.09, 7.07, 21.3], [-8.06, -0.8, 22.91], [-10.7, -0.6, 23.25], [-4.35, 3.84, 23.59], [-9.75, -4.83, 23.5], [-7.2, -3.16, 23.8], [-8.47, -9.16, 24.03], [-3.06, 1.62, 24.23], [-4.91, 3.96, 26.16], [-8.54, -6.63, 26.84], [-8.98, -1.86, 27.1], [-6.49, -0.32, 27.01], [-3.82, 1.59, 26.9], [-3.58, 6.12, 27.16], [-7.75, -4.25, 27.97], [-6.76, 5.46, 7.92], [-3.81, -4.46, 7.21], [-10.44, 0.03, 7.63], [-7.57, 1.81, 7.96], [-6.55, -7.05, 7.77], [-6.99, -2.65, 8.3], [-3.02, -2.3, 8.45], [-11.16, 0.23, 10.11], [-7.21, 0.56, 10.43], [-7.35, 4.99, 10.86], [-6.14, -3.67, 11.02], [-3.65, -2.06, 11.07], [-10.42, 2.4, 11.45], [-6.39, 2.73, 11.77], [-8.16, 5.2, 13.36], [-5.44, -4.96, 13.66], [-5.57, -0.51, 14.03], [-9.7, 1.2, 14.15], [-7.2, 2.92, 14.28], [-7.33, 7.36, 14.65], [-4.61, -2.8, 14.95], [-6.39, -0.33, 16.54], [-2.37, -0.02, 16.84], [-9.12, 4.42, 17.2], [-6.63, 6.14, 17.33], [-5.42, -2.62, 17.46], [-6.85, -8.65, 17.82], [-8.16, 2.13, 18.13], [-4.61, -5.87, 19.72], [-7.22, -5.56, 20.02], [-6.05, 9.36, 20.38], [-11.47, 0.6, 20.51], [-8.98, 2.32, 20.64], [-3.77, -3.71, 21.0], [-6.39, -3.4, 21.3], [-1.44, -0.85, 22.92], [-4.07, -0.59, 23.26], [-5.69, -6.58, 23.64], [-8.46, 5.65, 23.53], [-5.9, 7.27, 23.81], [-7.23, 1.46, 23.9], [-9.76, 1.65, 24.19], [-5.88, -6.41, 26.27], [-7.37, 4.24, 27.03], [-2.27, -1.77, 27.1], [-5.09, 9.97, 27.29], [-10.29, 1.61, 26.96], [-5.12, -4.13, 27.36], [-6.18, 6.44, 28.0], [-11.1, -0.55, 39.9], [-8.45, 0.76, 40.79], [-8.45, 0.76, 37.67], [-11.1, -0.55, 36.82], [-11.06, -0.52, 33.62], [-8.42, 0.78, 34.18], [-8.35, 0.7, 29.14], [-10.98, -0.43, 30.59], [-1.83, 0.76, 39.9], [-7.1, -8.4, 40.79], [-7.1, -8.41, 37.67], [-1.83, 0.76, 36.82], [-1.85, 0.8, 33.51], [-7.12, -8.43, 34.22], [-7.22, -8.48, 29.04], [-1.9, 0.89, 30.45], [-8.43, -5.79, 39.9], [-5.79, -4.48, 40.79], [-5.79, -4.48, 37.67], [-8.44, -5.79, 36.82], [-8.47, -5.82, 33.73], [-5.8, -4.51, 33.65], [-5.93, -4.47, 30.35], [-8.56, -6.03, 30.77], [-4.49, 5.99, 39.9], [-9.77, -3.17, 40.79], [-9.77, -3.17, 37.67], [-4.49, 5.99, 36.82], [-4.51, 5.99, 33.79], [-9.76, -3.16, 33.92], [-9.67, -3.18, 29.83], [-4.34, 5.88, 30.83], [-3.14, -3.17, 39.9], [-5.82, 8.61, 40.79], [-5.83, 8.61, 37.67], [-3.14, -3.17, 36.82], [-3.13, -3.16, 33.74], [-5.81, 8.65, 33.45], [-5.81, 8.59, 29.93], [-3.23, -3.04, 30.75], [-5.81, 2.06, 39.9], [-3.16, 3.38, 40.79], [-3.16, 3.37, 37.67], [-5.81, 2.07, 36.82], [-5.78, 2.03, 33.47], [-3.21, 3.35, 34.22], [-3.07, 3.6, 29.05], [-5.68, 2.03, 30.4], [-9.78, 3.37, 39.9], [-7.14, 4.68, 40.79], [-7.14, 4.68, 37.67], [-9.79, 3.38, 36.82], [-9.83, 3.31, 33.54], [-7.17, 4.65, 33.55], [-7.16, 4.75, 30.22], [-9.88, 3.22, 30.48], [-7.12, -1.86, 39.9], [-4.47, -0.55, 40.79], [-4.47, -0.55, 37.67], [-7.12, -1.86, 36.82], [-7.1, -1.84, 33.73], [-4.44, -0.53, 34.18], [-4.39, -0.6, 29.17], [-7.06, -1.67, 30.73]], "relaxed_positions_A": [[-8.05, -5.01, 7.92], [-10.44, -4.46, 7.21], [-3.81, 0.03, 7.63], [-0.94, 1.81, 7.96], [-5.25, 3.42, 7.77], [-5.69, 7.82, 8.3], [-9.64, -2.3, 8.45], [-4.53, 0.23, 10.11], [-0.58, 0.56, 10.43], [-8.65, -5.49, 10.86], [-4.85, 6.8, 11.02], [-10.28, -2.06, 11.07], [-3.79, 2.4, 11.45], [-7.68, -7.74, 11.77], [-9.46, -5.27, 13.36], [-4.15, 5.51, 13.66], [-12.2, -0.51, 14.03], [-3.07, 1.2, 14.15], [-8.5, -7.56, 14.28], [-8.62, -3.11, 14.65], [-11.23, -2.8, 14.95], [-13.01, -0.33, 16.54], [-9.0, -0.02, 16.84], [-2.5, 4.42, 17.2], [-7.92, -4.34, 17.33], [-4.13, 7.85, 17.46], [-5.55, 1.82, 17.82], [-1.54, 2.13, 18.13], [-3.31, 4.6, 19.72], [-5.92, 4.91, 20.02], [-7.35, -1.11, 20.38], [-4.85, 0.6, 20.51], [-2.35, 2.32, 20.64], [-10.4, -3.71, 21.0], [-5.09, 7.07, 21.3], [-8.08, -0.82, 22.92], [-10.72, -0.61, 23.23], [-4.34, 3.9, 23.8], [-9.76, -4.82, 23.52], [-7.19, -3.18, 23.8], [-8.52, -9.02, 23.88], [-3.11, 1.64, 24.38], [-4.65, 4.09, 26.47], [-8.39, -6.41, 26.91], [-8.87, -1.79, 27.14], [-6.51, -0.12, 27.03], [-3.57, 1.47, 27.05], [-3.55, 6.78, 27.47], [-7.65, -4.07, 28.05], [-6.76, 5.46, 7.92], [-3.81, -4.46, 7.21], [-10.44, 0.03, 7.63], [-7.57, 1.81, 7.96], [-6.55, -7.05, 7.77], [-6.99, -2.65, 8.3], [-3.02, -2.3, 8.45], [-11.16, 0.23, 10.11], [-7.21, 0.56, 10.43], [-7.35, 4.99, 10.86], [-6.14, -3.67, 11.02], [-3.65, -2.06, 11.07], [-10.42, 2.4, 11.45], [-6.39, 2.73, 11.77], [-8.16, 5.2, 13.36], [-5.44, -4.96, 13.66], [-5.57, -0.51, 14.03], [-9.7, 1.2, 14.15], [-7.2, 2.92, 14.28], [-7.33, 7.36, 14.65], [-4.61, -2.8, 14.95], [-6.39, -0.33, 16.54], [-2.37, -0.02, 16.84], [-9.12, 4.42, 17.2], [-6.63, 6.14, 17.33], [-5.42, -2.62, 17.46], [-6.85, -8.65, 17.82], [-8.16, 2.13, 18.13], [-4.61, -5.87, 19.72], [-7.22, -5.56, 20.02], [-6.05, 9.36, 20.38], [-11.47, 0.6, 20.51], [-8.98, 2.32, 20.64], [-3.77, -3.71, 21.0], [-6.39, -3.4, 21.3], [-1.44, -0.81, 22.93], [-4.08, -0.55, 23.26], [-5.65, -6.66, 23.43], [-8.55, 5.52, 23.46], [-5.92, 7.29, 23.78], [-7.27, 1.46, 23.88], [-9.8, 1.63, 24.24], [-5.33, -6.12, 26.25], [-7.38, 4.11, 26.91], [-2.14, -1.75, 26.98], [-4.99, 10.25, 27.03], [-10.33, 1.53, 27.01], [-5.06, -3.57, 27.67], [-6.42, 6.38, 27.81], [-11.08, -0.57, 39.82], [-8.43, 0.74, 40.71], [-8.44, 0.74, 37.59], [-11.08, -0.57, 36.74], [-11.06, -0.55, 33.61], [-8.42, 0.76, 34.08], [-8.35, 0.67, 29.17], [-11.02, -0.43, 30.59], [-1.81, 0.73, 39.82], [-7.08, -8.43, 40.71], [-7.09, -8.43, 37.59], [-1.81, 0.74, 36.74], [-1.81, 0.74, 33.41], [-7.11, -8.45, 34.05], [-7.21, -8.42, 29.02], [-1.77, 0.72, 30.4], [-8.42, -5.81, 39.82], [-5.77, -4.5, 40.71], [-5.77, -4.5, 37.59], [-8.42, -5.81, 36.74], [-8.46, -5.83, 33.7], [-5.77, -4.51, 33.69], [-5.87, -4.35, 30.41], [-8.51, -5.99, 30.77], [-4.47, 5.97, 39.82], [-9.75, -3.19, 40.71], [-9.75, -3.19, 37.59], [-4.48, 5.97, 36.74], [-4.48, 5.96, 33.77], [-9.75, -3.18, 33.73], [-9.69, -3.16, 29.91], [-4.38, 5.88, 30.85], [-3.12, -3.19, 39.82], [-5.81, 8.59, 40.71], [-5.81, 8.59, 37.59], [-3.13, -3.19, 36.74], [-3.1, -3.18, 33.73], [-5.79, 8.63, 34.03], [-5.58, 8.49, 29.48], [-3.02, -3.01, 30.79], [-5.79, 2.04, 39.82], [-3.14, 3.35, 40.71], [-3.14, 3.35, 37.59], [-5.79, 2.05, 36.74], [-5.78, 2.0, 33.41], [-3.18, 3.3, 34.1], [-2.98, 3.82, 28.81], [-5.66, 2.02, 30.37], [-9.77, 3.35, 39.82], [-7.12, 4.66, 40.71], [-7.12, 4.66, 37.59], [-9.77, 3.36, 36.74], [-9.81, 3.31, 33.57], [-7.14, 4.62, 33.5], [-7.11, 4.73, 30.08], [-9.85, 3.3, 30.5], [-7.1, -1.88, 39.82], [-4.46, -0.57, 40.71], [-4.46, -0.57, 37.59], [-7.1, -1.88, 36.74], [-7.09, -1.85, 33.72], [-4.43, -0.55, 34.05], [-4.35, -0.77, 29.03], [-7.05, -1.61, 30.77]], "largest_force_eV_per_A": 0.053}, "notes_on_the_results": {"warnings": ["The joined cell has rearranged, moving an atom of Ho in HoTe by 1.8 Å, and another search could end elsewhere.", "In the joined cell, through much of the slab of HoTe, some distances between neighbours have changed by about 0.5 Å beyond any strain, so it may no longer have the structure that is named."]}, "run_times": ["structure search with the learned potential PET-MAD and D3 (162 atoms): 329 s on 16 vCPUs (AMD EPYC).", "r²SCAN+rVV10 potentials and edges of a bulk crystal in our DFT code (7 atoms): 7 s on 16 vCPUs (Intel Xeon).", "HSE06 band edges of a bulk crystal in our DFT code (7 atoms): 8 s on 16 vCPUs (AMD EPYC).", "r²SCAN+rVV10 relaxation of a slab in our DFT code, 3 runs (64 to 162 atoms): 60 to 3,048 s each on 16 vCPUs (Intel Xeon).", "r²SCAN+rVV10 single point of a slab in our DFT code (162 atoms): 565 s on 60 vCPUs (Intel Xeon).", "r²SCAN+rVV10 single point of a slab in our DFT code, 2 runs (64 to 98 atoms): 61 to 300 s each on 16 vCPUs (Intel Xeon)."]}